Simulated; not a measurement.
{"formula": "BaBi2O6", "space_group": "Fddd", "property": "Bader charges", "method": {"name": "r²SCAN, with Bader's analysis of the density", "program": "our DFT code", "known_error": "In our tests on over 100 crystals, our DFT code's and VASP's mean charges of an element differed by 0.01 e in the median, and by about 0.3 e at most, in perchlorates, where our DFT code's match a calculation with all the electrons."}, "notes": ["A Bader charge is not an oxidation state: in a salt it's usually smaller, and in an alloy it also counts how the atoms share the space.", "Our own script averages the atoms' charges, and gives any maximum of the density on a bond between two like atoms of a non-metal or metalloid to those atoms.", "The values leave out spin–orbit coupling.", "The remaining notes are on the crystal's structure and ground state.", "The gap in r²SCAN is typically 20 to 30% too narrow, by our tests."], "values": {"mean_charges_e": {"Ba": 1.71, "Bi": 2.57, "O": -1.14}, "mean_basin_volumes_Å3": {"Ba": 26.4, "Bi": 13.2, "O": 17.1}}, "structure": {"origin_choice": 2, "cell": {"a": 7.96, "b": 8.138, "c": 19.291}, "sites": [["Ba", "8a", 0.125, 0.125, 0.125], ["Bi", "16g", 0.125, 0.125, 0.5403], ["O", "16e", 0.4572, 0.125, 0.125], ["O", "32h", 0.087, 0.3695, 0.027]], "relaxed_in": "r²SCAN", "starting_structure": "a guess, made by putting other elements into another crystal's structure, and relaxing or resizing it with learned potentials"}, "ground_state": {"method": "r²SCAN", "program": "our DFT code", "energy_above_hull_meV_per_atom": 24, "magnetic_order": "none"}, "notes_on_the_results": {"notes": ["The remaining notes are on the crystal's structure and ground state.", "The crystal lies 24 meV per atom above another structure of this formula, one built by analogy with a form of SrBi₂O₆, in space group P-31m."]}, "run_times": {"this_property": ["Our DFT code, r²SCAN single point with Bader charges (18 atoms, 147 k-points): 23 s on 4 vCPUs (AMD EPYC)."]}}